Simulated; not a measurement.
{"series": "Wet etching by HF₂⁻, with 3 further water molecules: Si–NHSiH₃, with NH₂ or OSiH₃ on the centre", "what_changes": "the number of OSiH₃ groups on the centre", "about": "These values are gathered from the members' own records, and the series may have further members that aren't given here. A pair of members is compared in the methods that have both. The methods disagree on it if two put it in opposite orders, each by more than any stated margin, and it's otherwise too close to tell if one is within that margin. Signs are counted likewise. A percentage is null where the mean size is within the margin. Agreement between methods doesn't show that they're right.", "quantities": [{"quantity": "the free-energy barrier at 25 °C, in kJ/mol, as the largest rise from the separate reactants, their complex or an intermediate", "methods_and_checks": ["Each cluster is a free molecule, whose name gives the bond that breaks after a dash, or as atoms 1 and 2 of its SMILES, and one step's rate isn't a film's etch rate. The functionals' values are def2-TZVPD single points by PySCF 2.15.1, in SMD water unless another continuum is named, on B3LYP-D4's structures, which a learned potential proposed, and with B3LYP-D4's vibrations. Any CCSD(T) is Psi4 1.11's DLPNO, with MP2's correction to the basis limit and ωB97M-V's solvation. The separate reactants are the cluster alone, and the etchant with its waters, each at 1 mol/L but for water, which is pure. Every method's barrier is along the path whose top is the lowest found by ωB97M-V, though it may start from a minimum beside that path, and every method's highest free energy is on that same path, which needn't be the lowest by the other methods. These calculations missed their check against measurements. ωB97M-V's barriers are 13 kJ/mol (17%) off on average for molecules in water, and order 49 of 53 clearly different pairs rightly, but its differences are about as far off as the measured ones are large. Against films' etch rates it's 27 kJ/mol (30%) off for Si, Ge and their compounds, and 44 (54%) too low for metals' oxides. It orders only 24 of 35 clear pairs of films rightly, and wrongly makes nitride faster than silica in dilute HF, and Ge slower than Si in H₂O₂."]}, {"quantity": "the path's highest free energy above the separate reactants at 25 °C, in kJ/mol", "methods_and_checks": ["Each cluster is a free molecule, whose name gives the bond that breaks after a dash, or as atoms 1 and 2 of its SMILES, and one step's rate isn't a film's etch rate. The functionals' values are def2-TZVPD single points by PySCF 2.15.1, in SMD water unless another continuum is named, on B3LYP-D4's structures, which a learned potential proposed, and with B3LYP-D4's vibrations. Any CCSD(T) is Psi4 1.11's DLPNO, with MP2's correction to the basis limit and ωB97M-V's solvation. The separate reactants are the cluster alone, and the etchant with its waters, each at 1 mol/L but for water, which is pure. Every method's barrier is along the path whose top is the lowest found by ωB97M-V, though it may start from a minimum beside that path, and every method's highest free energy is on that same path, which needn't be the lowest by the other methods. These calculations missed their check against measurements. ωB97M-V's barriers are 13 kJ/mol (17%) off on average for molecules in water, and order 49 of 53 clearly different pairs rightly, but its differences are about as far off as the measured ones are large. Against films' etch rates it's 27 kJ/mol (30%) off for Si, Ge and their compounds, and 44 (54%) too low for metals' oxides. It orders only 24 of 35 clear pairs of films rightly, and wrongly makes nitride faster than silica in dilute HF, and Ge slower than Si in H₂O₂."], "members": [{"member": "Si(NH₂)₃–NHSiH₃", "ωB97M-V": 50.3, "PBE0-D3(BJ)": 42.3, "r²SCAN-D4": 31.2, "LC-ωPBE-D3(BJ)": 47.6, "CCSD(T)": 58.0, "ωB97M-V in C-PCM": 62.1}, {"member": "Si(OSiH₃)(NH₂)₂–NHSiH₃", "ωB97M-V": 61.7, "PBE0-D3(BJ)": 56.8, "r²SCAN-D4": 45.4, "LC-ωPBE-D3(BJ)": 61.3, "ωB97M-V in C-PCM": 67.4}, {"member": "Si(OSiH₃)₂(NH₂)–NHSiH₃", "ωB97M-V": 49.9, "PBE0-D3(BJ)": 50.8, "r²SCAN-D4": 39.3, "LC-ωPBE-D3(BJ)": 52.6, "ωB97M-V in C-PCM": 60.4}, {"member": "Si(OSiH₃)₃–NHSiH₃", "ωB97M-V": 55.0, "PBE0-D3(BJ)": 61.0, "r²SCAN-D4": 46.5, "LC-ωPBE-D3(BJ)": 63.8, "ωB97M-V in C-PCM": 60.1}], "agreement": {"margin": 4.0, "all methods": {"on_each_member's_sign": {"agree": 4, "disagree": 0}, "on_each_pair's_order": {"agree": 2, "disagree": 1, "too_close_to_tell": 3}}, "PBE0-D3(BJ) against ωB97M-V": {"on_each_member's_sign": {"agree": 4, "disagree": 0}, "on_each_pair's_order": {"agree": 4, "disagree": 1, "too_close_to_tell": 1}, "mean_difference": -1.5, "mean_absolute_difference_as_percent_of_the_mean_size": 9.1, "mean_absolute_difference_in_changes_between_members_as_percent_of_their_mean_size": 119.2}, "r²SCAN-D4 against ωB97M-V": {"on_each_member's_sign": {"agree": 4, "disagree": 0}, "on_each_pair's_order": {"agree": 4, "disagree": 0, "too_close_to_tell": 2}, "mean_difference": -13.6, "mean_absolute_difference_as_percent_of_the_mean_size": 25.1, "mean_absolute_difference_in_changes_between_members_as_percent_of_their_mean_size": 93.5}, "LC-ωPBE-D3(BJ) against ωB97M-V": {"on_each_member's_sign": {"agree": 4, "disagree": 0}, "on_each_pair's_order": {"agree": 4, "disagree": 0, "too_close_to_tell": 2}, "mean_difference": 2.1, "mean_absolute_difference_as_percent_of_the_mean_size": 6.7, "mean_absolute_difference_in_changes_between_members_as_percent_of_their_mean_size": 93.8}, "ωB97M-V in C-PCM against ωB97M-V": {"on_each_member's_sign": {"agree": 4, "disagree": 0}, "on_each_pair's_order": {"agree": 3, "disagree": 0, "too_close_to_tell": 3}, "mean_difference": 8.28, "mean_absolute_difference_as_percent_of_the_mean_size": 15.3, "mean_absolute_difference_in_changes_between_members_as_percent_of_their_mean_size": 62.1}}}]}